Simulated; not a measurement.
{"property": "binding of a point defect to a dislocation", "host": "Pt", "host_structure": "fcc", "dislocation": "1/2⟨110⟩ 60° dislocation", "burgers_vector": "1/2⟨110⟩, 2.77 Å long", "line": "⟨110⟩", "glide_plane": "{111}", "defect": "interstitial C", "series": ["Interstitials at the 1/2⟨110⟩ 60° dislocation in Pt, by defect", "Interstitial C at the dislocations of Pt, by dislocation", "Interstitial C at the 1/2⟨110⟩ 60° dislocation in fcc elements, by host"], "definition": "The defect's energy in the perfect crystal less that at its best place found at the core, each over the same cell without it, so that a positive value means attraction. The defect is defined by the atoms added and removed, and may take any shape.", "cell": "A periodic cell of 630 atoms, 8.3 Å long along the line, has two straight dislocations of opposite sign. Each lies 22 Å from the nearest other, and the cell was strained to cancel its mean normal stresses across the line, which leaves shear stresses of up to 0.9 GPa. Like dislocations repeat every 42 Å on a glide plane, which makes a split or spread core narrower than a lone one. One dislocation takes the defect.", "method": "Plane-wave PAW DFT in our DFT code, at 0 K, with no vibrations or spin–orbit coupling. Every run has a cutoff of 330 eV (the middle of its fade, and below the program's default for many elements), with our DFT code's larger frozen core for Pt, and Gaussian smearing of 0.25 eV. PBEsol relaxed the structures, at its own lattice. The values in r²SCAN and RPBE are single points on those, scaled to each one's own volume. Each supercell's energy follows our DFT code's search for lower electronic states, magnetic ones included. The reference is a perfect supercell of 243 atoms with the same length along the line. Forces are under 0.02 eV/Å, with the atoms over 11 Å across the line from the defect held, on a 1×1×2 k-mesh that is shifted by a quarter step. Half-shifted meshes of 2×2×8 and 3×3×8 in the two cells, run from the same moments with no new search, change PBEsol's binding by -0.05 eV, which is added to each method's value. They also decide between places within 0.08 eV.", "search": "At the core the learned potential PET-MAD made 72 relaxations, from unlike hollows and other places and from random leaps. DFT relaxed 4 structures: the lowest of those. The perfect crystal was searched likewise, with 2 in DFT.", "known_errors": "This kind of calculation narrowly missed its check against measurements. r²SCAN gave 9 of 13 bindings within a factor of 1.5 (median error 18%), while H in Al, N in Fe, O in Ta and Ag in Al were 36 to 70% too weak. Differences between like cases had 13 of 16 signs right, but a median error of 53%, where 50% was allowed. That covers only the hosts Al, Fe, Ni, Cu, Ag, Ta and W. In a test with embedded-atom potentials, this cell bound a vacancy 15% more strongly in Al and 26% more strongly in Cu than a cell over twice as wide. In 5 DFT repeats, a line at least half as long again changed the binding by 0.015 eV (3%) on average. In 11 random cases, a search twice as wide and from another seed changed none by over 0.03 eV (3%). On nine bindings in Al, Cu, Mo and W, eight of them in smaller cells, r²SCAN in VASP differed by 0.012 eV (2%) on average, and by at most 0.035 eV (9%). On 27 in Al, Nb and Ta it differed by 0.029 eV (4%) on average, and most for Fe, whose moments differed too: by 0.12 eV (14%) in Ta, and by 0.23 eV in Nb, where our DFT code found no binding. In 58 tests of r²SCAN, PBEsol and RPBE on small cells, these settings gave forces within 0.5% of those at 600 eV with the default cores.", "binding_energy_eV": {"PBEsol": 1.15, "r²SCAN": 1.07, "RPBE": 0.95}, "agreement": "All find attraction. They span 0.20 eV, or 19% of their mean size.", "by_place": {"about": "PBEsol's binding at each unlike place that it relaxed, on the relaxations' mesh, plus the finer meshes' change of the best place's binding. So the other rows can be 0.1 eV off.", "columns": ["x from the core's middle (Å)", "y", "the clean site's volume (% over the crystal's)", "nearest atoms", "binding (eV)"], "rows": [[-0.2, 2.2, 5.4, "4 Pt at 1.93–1.97 Å", 1.15], [-0.1, 1.8, 5.4, "5 Pt at 1.96–2.20 Å", 1.13], [-0.7, 2.6, 5.3, "5 Pt at 1.97–2.11 Å", 0.88], [-0.5, 2.6, 5.3, "5 Pt at 1.96–2.16 Å", 0.88]]}, "structures_in_PBEsol": {"about": "Of the main states. Atoms are given in Å from the guest, with z along the line, and at the core y normal to {111}. The crystal's nearest neighbours are 2.77 Å apart. An interstitial's clean site is the six nearest atoms of the clean cell. A Löwdin charge depends on its basis, and suits only a comparison of the two places.", "clean_core": {"atoms_unlike_the_crystal's_by_common_neighbour_analysis_in_2.77_ang_of_line": {"hcp": 4, "other": 3}}, "at_the_core": {"ang_from_the_core's_middle": 2.2, "side": "away from the extra half-plane (stretched)", "clean_site's_Voronoi_volume_percent_over_the_crystal's": 5.4, "nearest_atoms": "4 Pt at 1.93–1.97 Å", "host_atoms_that_moved_over_0.3_bonds": 0, "Lowdin_charge_e": -0.58, "moment_added_to_the_cell_muB": 0.0, "atoms": ["C 0.00 0.00 0.00", "Pt -1.89 -0.35 -0.08", "Pt 1.25 -0.29 -1.47", "Pt 1.28 -0.26 1.45", "Pt 0.16 1.96 0.10", "Pt 0.50 -2.65 -0.25", "Pt -1.75 -0.29 2.70", "Pt 0.10 1.86 -2.70", "Pt -1.73 -0.30 -2.88", "Pt -2.43 1.93 1.37", "Pt -1.76 -2.65 1.23", "Pt -2.44 1.92 -1.42", "Pt 0.10 1.88 2.87", "Pt -1.76 -2.63 -1.56", "Pt 2.82 1.92 -0.96", "Pt 0.48 -2.57 2.54", "Pt 2.81 1.94 1.81", "Pt 2.76 -2.57 1.03", "Pt 3.92 -0.21 0.53", "Pt 0.49 -2.59 -3.00"]}, "in_the_perfect_crystal": {"nearest_atoms": "4 Pt at 1.90–1.91 Å", "host_atoms_that_moved_over_0.3_bonds": 0, "Lowdin_charge_e": -0.58, "moment_added_to_the_cell_muB": 0.0, "atoms": ["C 0.00 0.00 0.00", "Pt -0.02 -1.90 0.01", "Pt 1.78 0.66 0.01", "Pt -0.94 0.67 -1.52", "Pt -0.93 0.67 1.52", "Pt 2.39 -1.68 -1.38", "Pt -0.03 -1.68 -2.76", "Pt 1.58 0.59 -2.77", "Pt 2.39 -1.68 1.40", "Pt -0.03 -1.68 2.78", "Pt 1.58 0.59 2.78", "Pt -2.44 -1.68 -1.38", "Pt -2.44 -1.68 1.39", "Pt 0.78 2.87 -1.38", "Pt 0.78 2.87 1.39", "Pt -3.26 0.59 0.00", "Pt -1.64 2.89 0.00"]}}, "run_times": ["PBEsol relaxation of the host alone in the dipole's cell, with a search for lower electronic states, in our DFT code (630 atoms): 167 s on one H200.", "a search of a defect's sites and shapes, with the learned potential PET-MAD, 2 runs (243 to 630 atoms): 243 to 384 s each on 16 vCPUs (Intel Xeon).", "PBEsol relaxation of the defect in the dipole's cell, with a search for lower electronic states, in our DFT code, 4 runs (631 atoms): 161 to 173 s each on one H100.", "PBEsol single point of the host alone in the dipole's cell, on a finer mesh, in our DFT code (630 atoms): 90 s on one H200.", "PBEsol single point of the defect in the dipole's cell, on a finer mesh, in our DFT code, 2 runs (631 atoms): 165 s each on one H100.", "r²SCAN single point of the defect in the dipole's cell, with a search for lower electronic states, in our DFT code (631 atoms): 268 s on one H100.", "r²SCAN single point of the host alone in the dipole's cell, with a search for lower electronic states, in our DFT code (630 atoms): 267 s on one H100.", "RPBE single point of the defect in the dipole's cell, with a search for lower electronic states, in our DFT code (631 atoms): 141 s on one H100.", "RPBE single point of the host alone in the dipole's cell, with a search for lower electronic states, in our DFT code (630 atoms): 136 s on one H100.", "PBEsol relaxation of the host alone in the perfect supercell, with a search for lower electronic states, in our DFT code (243 atoms): 576 s on 16 vCPUs (AMD EPYC).", "PBEsol relaxation of the defect in the perfect supercell, with a search for lower electronic states, in our DFT code, 2 runs (244 atoms): 27 to 28 s each on one H100.", "PBEsol single point of the host alone in the perfect supercell, on a finer mesh, in our DFT code (243 atoms): 25 s on one H200.", "PBEsol single point of the defect in the perfect supercell, on a finer mesh, in our DFT code (244 atoms): 26 s on one H100.", "r²SCAN single point of the defect in the perfect supercell, with a search for lower electronic states, in our DFT code (244 atoms): 40 s on one H100.", "r²SCAN single point of the host alone in the perfect supercell, with a search for lower electronic states, in our DFT code (243 atoms): 1,167 s on 16 vCPUs (AMD EPYC).", "RPBE single point of the defect in the perfect supercell, with a search for lower electronic states, in our DFT code (244 atoms): 23 s on one H100.", "RPBE single point of the host alone in the perfect supercell, with a search for lower electronic states, in our DFT code (243 atoms): 668 s on 16 vCPUs (AMD EPYC)."]}